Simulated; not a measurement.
{"series": "Selective deposition: AlMe₃ [trimethylaluminium] on a layer of SiMe₂(NMe₂)₂ [bis(dimethylamino)dimethylsilane] on each surface", "what_changes": "the surface", "about": "These values are gathered from the members' own records, and the series may have further members that aren't given here. A pair of members is compared in the methods that have both. The methods disagree on it if two put it in opposite orders, each by more than any stated margin, and it's otherwise too close to tell if one is within that margin. Signs are counted likewise. A percentage is null where the mean size is within the margin. Agreement between methods doesn't show that they're right.", "quantities": [{"quantity": "the whole precursor's adsorption energy on the full layer, in eV", "methods_and_checks": ["Plane-wave PAW DFT on slabs in the DFT code. Learned potentials proposed the structures, r²SCAN+rVV10 converged them, and any other method is a single point on those. Energies have no zero-point terms. Each member has the fastest of its searched reactions, by transition-state theory at 250 °C and 10 Pa, so the sort can change along the series. A product can fall back until its by-product leaves, or until a further step uses it up, which is assumed to take a second. An H atom that splits off an arriving molecule on a metal is assumed not to return. The layer is one packing in a small periodic cell, on an ideal slab, and a missing molecule repeats in every cell. A real layer has a range of gaps, and boundaries and dirt, and can spread aside to make room. A co-reactant can also change it, as by hydrolysing a silane's remaining ligands. So these numbers don't say whether a real film grows. No barrier in a layer has been checked against a measurement. Forty cases on layers were searched again, from another seed and with twice the effort. In r²SCAN+rVV10, 76 bound states moved by 0.06 eV on average (5% of the binding), and three were lower by 0.2 to 0.9 eV. 126 reactions' tops moved by 0.15 eV (13% of their mean distance from the gas's level): 12 were lower by 0.2 to 1.3 eV, and 14 higher by 0.2 to 1.0. So the fastest rate at 250 °C moved over a hundredfold on 17 of 75 faces. Both searches share their potentials and their rules for sites, and can miss the same path. These are calculated steps on ideal slabs, and no forecast of whether or where a film grows, even where the methods agree. A rule that we built on such steps called 22 of 50 published cases of selective deposition rightly (44%), where always saying “no selectivity” gets 25."], "members": [{"member": "amorphous Al₂O₃ with 7.2 OH per nm²", "r²SCAN+rVV10": -1.7, "rev-vdW-DF2": -1.48, "optB88-vdW": -1.7, "HSE06-D3(BJ)": -1.69, "ωB97M-V": -1.67}, {"member": "amorphous SiO₂ with 4.1 OH per nm²", "r²SCAN+rVV10": -1.29, "rev-vdW-DF2": -1.12, "optB88-vdW": -1.26, "HSE06-D3(BJ)": -1.21, "ωB97M-V": -1.3}, {"member": "bare Ru(0001)", "r²SCAN+rVV10": -1.13, "rev-vdW-DF2": -0.93, "optB88-vdW": -1.08}, {"member": "bare W(110)", "r²SCAN+rVV10": -0.56, "rev-vdW-DF2": -0.45, "optB88-vdW": -0.59}], "agreement": {"margin": 0.1, "all methods": {"on_each_member's_sign": {"agree": 4, "disagree": 0}, "on_each_pair's_order": {"agree": 6, "disagree": 0}}, "rev-vdW-DF2 against r²SCAN+rVV10": {"on_each_member's_sign": {"agree": 4, "disagree": 0}, "on_each_pair's_order": {"agree": 6, "disagree": 0}, "mean_difference": 0.175, "mean_absolute_difference_as_percent_of_the_mean_size": 15.0, "mean_absolute_difference_in_changes_between_members_as_percent_of_their_mean_size": 10.1}, "optB88-vdW against r²SCAN+rVV10": {"on_each_member's_sign": {"agree": 4, "disagree": 0}, "on_each_pair's_order": {"agree": 6, "disagree": 0}, "mean_difference": 0.0125, "mean_absolute_difference_as_percent_of_the_mean_size": 2.4, "mean_absolute_difference_in_changes_between_members_as_percent_of_their_mean_size": 7.5}, "HSE06-D3(BJ) against r²SCAN+rVV10": {"on_each_member's_sign": {"agree": 2, "disagree": 0}, "on_each_pair's_order": {"agree": 1, "disagree": 0}, "mean_difference": 0.045, "mean_absolute_difference_as_percent_of_the_mean_size": 3.0, "mean_absolute_difference_in_changes_between_members_as_percent_of_their_mean_size": 17.1}, "ωB97M-V against r²SCAN+rVV10": {"on_each_member's_sign": {"agree": 2, "disagree": 0}, "on_each_pair's_order": {"agree": 1, "disagree": 0}, "mean_difference": 0.01, "mean_absolute_difference_as_percent_of_the_mean_size": 1.3, "mean_absolute_difference_in_changes_between_members_as_percent_of_their_mean_size": 9.8}}}, {"quantity": "the energy of the fastest reaction's top on the full layer, from the reactants, in eV", "methods_and_checks": ["Plane-wave PAW DFT on slabs in the DFT code. Learned potentials proposed the structures, r²SCAN+rVV10 converged them, and any other method is a single point on those. Energies have no zero-point terms. Each member has the fastest of its searched reactions, by transition-state theory at 250 °C and 10 Pa, so the sort can change along the series. A product can fall back until its by-product leaves, or until a further step uses it up, which is assumed to take a second. An H atom that splits off an arriving molecule on a metal is assumed not to return. The layer is one packing in a small periodic cell, on an ideal slab, and a missing molecule repeats in every cell. A real layer has a range of gaps, and boundaries and dirt, and can spread aside to make room. A co-reactant can also change it, as by hydrolysing a silane's remaining ligands. So these numbers don't say whether a real film grows. No barrier in a layer has been checked against a measurement. Forty cases on layers were searched again, from another seed and with twice the effort. In r²SCAN+rVV10, 76 bound states moved by 0.06 eV on average (5% of the binding), and three were lower by 0.2 to 0.9 eV. 126 reactions' tops moved by 0.15 eV (13% of their mean distance from the gas's level): 12 were lower by 0.2 to 1.3 eV, and 14 higher by 0.2 to 1.0. So the fastest rate at 250 °C moved over a hundredfold on 17 of 75 faces. Both searches share their potentials and their rules for sites, and can miss the same path. These are calculated steps on ideal slabs, and no forecast of whether or where a film grows, even where the methods agree. A rule that we built on such steps called 22 of 50 published cases of selective deposition rightly (44%), where always saying “no selectivity” gets 25."], "members": [{"member": "amorphous Al₂O₃ with 7.2 OH per nm²", "note": "O–H* + AlMe₃ → O–AlMe₂* + CH₄.", "r²SCAN+rVV10": -0.61, "rev-vdW-DF2": -0.44, "optB88-vdW": -0.6, "HSE06-D3(BJ)": -0.56, "ωB97M-V": -0.5}, {"member": "amorphous SiO₂ with 4.1 OH per nm²", "note": "O–H* + AlMe₃ → O–AlMe₂* + CH₄.", "r²SCAN+rVV10": 0.0, "rev-vdW-DF2": 0.2, "optB88-vdW": -0.05, "HSE06-D3(BJ)": 0.09, "ωB97M-V": 0.02}, {"member": "bare Ru(0001)", "note": "AlMe₃ → C₃H₈Al* + H*, by C–H scission, where the product has changes beyond this equation (1 CH₂ parted from the Al). Somewhere on its path inhibitors have moved across the face, with no barrier calculated for that. Somewhere on its path other bonds changed too, or an inhibitor was pushed up.", "r²SCAN+rVV10": -0.97, "rev-vdW-DF2": -0.54, "optB88-vdW": -0.34}, {"member": "bare W(110)", "note": "[C₂H₆N]* + AlMe₃ → Me* + [C₂H₆N]AlMe₂, where the inhibitor's group is in square brackets. Its top is a constrained structure, and no saddle.", "rev-vdW-DF2": 0.01, "optB88-vdW": -0.11}]}, {"quantity": "the whole precursor's adsorption energy on the layer with one molecule missing, in eV", "methods_and_checks": ["Plane-wave PAW DFT on slabs in the DFT code. Learned potentials proposed the structures, r²SCAN+rVV10 converged them, and any other method is a single point on those. Energies have no zero-point terms. Each member has the fastest of its searched reactions, by transition-state theory at 250 °C and 10 Pa, so the sort can change along the series. A product can fall back until its by-product leaves, or until a further step uses it up, which is assumed to take a second. An H atom that splits off an arriving molecule on a metal is assumed not to return. The layer is one packing in a small periodic cell, on an ideal slab, and a missing molecule repeats in every cell. A real layer has a range of gaps, and boundaries and dirt, and can spread aside to make room. A co-reactant can also change it, as by hydrolysing a silane's remaining ligands. So these numbers don't say whether a real film grows. No barrier in a layer has been checked against a measurement. Forty cases on layers were searched again, from another seed and with twice the effort. In r²SCAN+rVV10, 76 bound states moved by 0.06 eV on average (5% of the binding), and three were lower by 0.2 to 0.9 eV. 126 reactions' tops moved by 0.15 eV (13% of their mean distance from the gas's level): 12 were lower by 0.2 to 1.3 eV, and 14 higher by 0.2 to 1.0. So the fastest rate at 250 °C moved over a hundredfold on 17 of 75 faces. Both searches share their potentials and their rules for sites, and can miss the same path. These are calculated steps on ideal slabs, and no forecast of whether or where a film grows, even where the methods agree. A rule that we built on such steps called 22 of 50 published cases of selective deposition rightly (44%), where always saying “no selectivity” gets 25."], "members": [{"member": "amorphous Al₂O₃ with 7.2 OH per nm²", "r²SCAN+rVV10": -1.81, "rev-vdW-DF2": -1.57, "optB88-vdW": -1.75, "HSE06-D3(BJ)": -1.85, "ωB97M-V": -1.78}, {"member": "amorphous SiO₂ with 4.1 OH per nm²", "r²SCAN+rVV10": -1.19, "rev-vdW-DF2": -1.01, "optB88-vdW": -1.17, "HSE06-D3(BJ)": -1.16, "ωB97M-V": -1.17}, {"member": "bare Ru(0001)", "r²SCAN+rVV10": -2.0, "rev-vdW-DF2": -1.63, "optB88-vdW": -1.61}, {"member": "bare W(110)", "r²SCAN+rVV10": -2.19, "rev-vdW-DF2": -1.89, "optB88-vdW": -1.88}], "agreement": {"margin": 0.1, "all methods": {"on_each_member's_sign": {"agree": 4, "disagree": 0}, "on_each_pair's_order": {"agree": 5, "disagree": 1}}, "rev-vdW-DF2 against r²SCAN+rVV10": {"on_each_member's_sign": {"agree": 4, "disagree": 0}, "on_each_pair's_order": {"agree": 5, "disagree": 0, "too_close_to_tell": 1}, "mean_difference": 0.273, "mean_absolute_difference_as_percent_of_the_mean_size": 15.2, "mean_absolute_difference_in_changes_between_members_as_percent_of_their_mean_size": 19.7}, "optB88-vdW against r²SCAN+rVV10": {"on_each_member's_sign": {"agree": 4, "disagree": 0}, "on_each_pair's_order": {"agree": 5, "disagree": 1}, "mean_difference": 0.195, "mean_absolute_difference_as_percent_of_the_mean_size": 10.8, "mean_absolute_difference_in_changes_between_members_as_percent_of_their_mean_size": 42.6}, "HSE06-D3(BJ) against r²SCAN+rVV10": {"on_each_member's_sign": {"agree": 2, "disagree": 0}, "on_each_pair's_order": {"agree": 1, "disagree": 0}, "mean_difference": -0.005, "mean_absolute_difference_as_percent_of_the_mean_size": 2.3, "mean_absolute_difference_in_changes_between_members_as_percent_of_their_mean_size": 11.3}, "ωB97M-V against r²SCAN+rVV10": {"on_each_member's_sign": {"agree": 2, "disagree": 0}, "on_each_pair's_order": {"agree": 1, "disagree": 0}, "mean_difference": 0.025, "mean_absolute_difference_as_percent_of_the_mean_size": 1.7, "mean_absolute_difference_in_changes_between_members_as_percent_of_their_mean_size": 1.6}}}, {"quantity": "the energy of the fastest reaction's top on the layer with one molecule missing, from the reactants, in eV", "methods_and_checks": ["Plane-wave PAW DFT on slabs in the DFT code. Learned potentials proposed the structures, r²SCAN+rVV10 converged them, and any other method is a single point on those. Energies have no zero-point terms. Each member has the fastest of its searched reactions, by transition-state theory at 250 °C and 10 Pa, so the sort can change along the series. A product can fall back until its by-product leaves, or until a further step uses it up, which is assumed to take a second. An H atom that splits off an arriving molecule on a metal is assumed not to return. The layer is one packing in a small periodic cell, on an ideal slab, and a missing molecule repeats in every cell. A real layer has a range of gaps, and boundaries and dirt, and can spread aside to make room. A co-reactant can also change it, as by hydrolysing a silane's remaining ligands. So these numbers don't say whether a real film grows. No barrier in a layer has been checked against a measurement. Forty cases on layers were searched again, from another seed and with twice the effort. In r²SCAN+rVV10, 76 bound states moved by 0.06 eV on average (5% of the binding), and three were lower by 0.2 to 0.9 eV. 126 reactions' tops moved by 0.15 eV (13% of their mean distance from the gas's level): 12 were lower by 0.2 to 1.3 eV, and 14 higher by 0.2 to 1.0. So the fastest rate at 250 °C moved over a hundredfold on 17 of 75 faces. Both searches share their potentials and their rules for sites, and can miss the same path. These are calculated steps on ideal slabs, and no forecast of whether or where a film grows, even where the methods agree. A rule that we built on such steps called 22 of 50 published cases of selective deposition rightly (44%), where always saying “no selectivity” gets 25."], "members": [{"member": "amorphous Al₂O₃ with 7.2 OH per nm²", "note": "O–H* + AlMe₃ → O–AlMe₂* + CH₄. Somewhere on its path other bonds changed too, or an inhibitor was pushed up.", "r²SCAN+rVV10": -1.06, "rev-vdW-DF2": -0.82, "optB88-vdW": -0.95, "HSE06-D3(BJ)": -1.01, "ωB97M-V": -0.9}, {"member": "amorphous SiO₂ with 4.1 OH per nm²", "note": "O–H* + AlMe₃ → O–AlMe₂* + CH₄.", "r²SCAN+rVV10": -0.41, "rev-vdW-DF2": -0.27, "optB88-vdW": -0.49, "HSE06-D3(BJ)": -0.42, "ωB97M-V": -0.3}, {"member": "bare Ru(0001)", "note": "AlMe₃ → its products* (Al–C parted). It's taken to have no barrier, which DFT didn't test."}, {"member": "bare W(110)", "note": "AlMe₃ → its products* (Al–C parted). It's taken to have no barrier, which DFT didn't test."}], "agreement": {"margin": 0.1, "all methods": {"on_each_member's_sign": {"agree": 2, "disagree": 0}, "on_each_pair's_order": {"agree": 1, "disagree": 0}}, "rev-vdW-DF2 against r²SCAN+rVV10": {"on_each_member's_sign": {"agree": 2, "disagree": 0}, "on_each_pair's_order": {"agree": 1, "disagree": 0}, "mean_difference": 0.19, "mean_absolute_difference_as_percent_of_the_mean_size": 25.9, "mean_absolute_difference_in_changes_between_members_as_percent_of_their_mean_size": 15.4}, "optB88-vdW against r²SCAN+rVV10": {"on_each_member's_sign": {"agree": 2, "disagree": 0}, "on_each_pair's_order": {"agree": 1, "disagree": 0}, "mean_difference": 0.015, "mean_absolute_difference_as_percent_of_the_mean_size": 12.9, "mean_absolute_difference_in_changes_between_members_as_percent_of_their_mean_size": 29.2}, "HSE06-D3(BJ) against r²SCAN+rVV10": {"on_each_member's_sign": {"agree": 2, "disagree": 0}, "on_each_pair's_order": {"agree": 1, "disagree": 0}, "mean_difference": 0.02, "mean_absolute_difference_as_percent_of_the_mean_size": 4.1, "mean_absolute_difference_in_changes_between_members_as_percent_of_their_mean_size": 9.2}, "ωB97M-V against r²SCAN+rVV10": {"on_each_member's_sign": {"agree": 2, "disagree": 0}, "on_each_pair's_order": {"agree": 1, "disagree": 0}, "mean_difference": 0.135, "mean_absolute_difference_as_percent_of_the_mean_size": 18.4, "mean_absolute_difference_in_changes_between_members_as_percent_of_their_mean_size": 7.7}}}]}